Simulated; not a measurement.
{"subject": "Segregation of Y in place of Hf, at charge -1, to the (100) twin boundary of HfO2 (monoclinic)", "series": ["Guests in place of Hf at the (100) twin boundary of HfO2 (monoclinic), in which the guest or its charge changes", "Y in place of Hf, at charge -1, at the grain boundaries of HfO2 (monoclinic), in which the boundary changes"], "method": "Plane-wave PAW r²SCAN, at a cutoff of 540 eV, with no spin–orbit coupling, zero-point energy or entropy. The periodic cell has 288 sites and one guest for every 1.10 nm² of the boundary, 10.6 Å from its images. Its size is fixed, and its second boundary is 15.1 Å away. The learned potential PET-MAD proposed forms at the boundary from 22 starts, and another from 20 more. r²SCAN relaxed 2 of those forms, mostly the likeliest to be lowest, and then 3 distortions of its lowest. The perfect crystal, in a cell of 240 sites, was searched likewise. Throughout, the perfect crystal included, the guest replaces one Hf atom. It may prefer another sort of site, which isn't compared here. A guest beside a vacancy wasn't tried, and a large one may lie lower there. Relaxations ran to 0.015 eV/Å, looser than the program's default, on 2 k-points with a Gaussian smearing of 0.01 eV. Each energy is a single point, with a search for lower electronic states, extrapolated to no smearing. The other cells' meshes are about as dense. The other methods are such single points on r²SCAN's lowest structures, scaled to their own volume of HfO2: HSE06 (510 eV, lengths × 1), DD-PBE0 (510 eV, lengths × 1.001) and PBEsol (510 eV, lengths × 0.9974). DD-PBE0 is the dielectric-dependent hybrid, with 22.0% of exact exchange, from r²SCAN's ε∞ of the crystal. The hybrids' search is the program's lighter one, without its test of stability. The cell's charge is fixed, on a uniform background. No energy or level is corrected for its images, whose effect only partly cancels between sites, and the boundary has no space charge of its own. Levels are one-electron energies, averaged over the k-points and counted from the perfect crystal's valence edge in the same method. Up to four near the gap are listed, if they lie in it or have a fifth of their weight near the guest. Neighbours are an element's atoms up to 1.25 times as far as its nearest. A segregation energy is a form's energy less that of the guest's lowest form in the perfect crystal, so a negative one means that the boundary binds it. For that, the perfect crystal's form was copied to places in the middle of a grain of the same cell and relaxed there, and their mean is the zero. The other methods take one copy, and are corrected by how far that lies from the mean in r²SCAN. Whether the guest would dissolve or precipitate isn't tested.", "known_errors": "In our tests on 5 cases in oxides, twice the area moved the lowest segregation energy by 0.07 eV on average (12% of the mean size, and at most 0.29 eV). Harder searches on other potentials found a form over 0.05 eV lower, in the bulk or at the boundary, in none of 12 random cases.", "lab_check": "Our segregation energies in oxides have no lab check, as we found no usable measurement.", "clean_boundary": {"method": "r²SCAN", "crystal": "monoclinic", "disorientation_deg": 180.0, "energy_J_m2": 0.073, "excess_volume_A": 0.02, "work_of_separation_J_m2": 3.77, "roomiest_hole_radius_A": 2.03, "roomiest_hole_radius_in_the_bulk_A": 2.03, "repeat_in_coincidence_cells": 1, "found_by": "A search of 1,603 trials on interatomic potentials, ranked by the learned PET-MAD, varied the grains' slide, the boundary's number of atoms and its repeat, at the crystal's composition. r²SCAN relaxed the lowest candidates, and this is the lowest of those that ended soundly, or the simplest that ties with it."}, "gap_of_the_perfect_crystal_eV": {"r²SCAN": 4.59, "HSE06": 5.68, "DD-PBE0": 6.15, "PBEsol": 4.0}, "in_the_perfect_crystal": [{"form": "in place of Hf", "r²SCAN": {"site_without_the_guest": {"neighbours": "7 O at a mean 2.15 Å", "Voronoi_volume_A3": 9.2}, "guest_to_neighbours_A": {"O": [2.17, 2.17, 2.24, 2.28, 2.3, 2.33, 2.35]}, "guest_Voronoi_volume_A3": 10.8, "largest_move_of_the_host_A": 0.14, "guest_Bader_charge_e": 2.24, "levels": []}}], "in_a_grains_middle": [{"form": "in place of Hf", "r²SCAN": {"site_without_the_guest": {"neighbours": "7 O at a mean 2.15 Å", "Voronoi_volume_A3": 9.2}, "guest_to_neighbours_A": {"O": [2.17, 2.17, 2.24, 2.28, 2.3, 2.33, 2.34]}, "guest_Voronoi_volume_A3": 10.8, "largest_move_of_the_host_A": 0.14, "guest_Bader_charge_e": 2.24, "levels": [], "copies_from_their_mean_eV": [0.0, 0.0, 0.0, 0.0]}, "HSE06": {"levels": []}}], "at_the_boundary": [{"form": "in place of Hf, 1.1 Å from the plane", "such_places_per_nm2": 14.58, "r²SCAN": {"site_without_the_guest": {"neighbours": "7 O at a mean 2.15 Å", "Voronoi_volume_A3": 9.3}, "guest_to_neighbours_A": {"O": [2.17, 2.18, 2.27, 2.27, 2.29, 2.31, 2.35]}, "guest_Voronoi_volume_A3": 10.9, "largest_move_of_the_host_A": 0.16, "guest_Bader_charge_e": 2.24, "levels": [{"eV": 0.09, "filling": 1.0, "share_on_the_guest": 0.0, "share_within_3.2_A": 0.21}], "segregation_energy_eV": -0.06}, "HSE06": {"levels": [{"eV": 0.1, "filling": 1.0, "share_on_the_guest": 0.0, "share_within_3.2_A": 0.22}]}}, {"form": "in place of Hf, 3.9 Å from the plane", "such_places_per_nm2": 14.58, "r²SCAN": {"site_without_the_guest": {"neighbours": "7 O at a mean 2.15 Å", "Voronoi_volume_A3": 9.2}, "guest_to_neighbours_A": {"O": [2.17, 2.17, 2.24, 2.28, 2.3, 2.33, 2.34]}, "guest_Voronoi_volume_A3": 10.8, "largest_move_of_the_host_A": 0.14, "guest_Bader_charge_e": 2.24, "levels": [{"eV": 0.09, "filling": 1.0, "share_on_the_guest": 0.0, "share_within_3.2_A": 0.21}], "segregation_energy_eV": 0.0}}], "lowest_form": {"segregation_energy_eV": {"r²SCAN": -0.06, "HSE06": -0.07, "DD-PBE0": -0.07, "PBEsol": -0.05}, "agreement": "In r²SCAN, HSE06 and DD-PBE0 the boundary binds the guest. In PBEsol the value is within 0.05 eV of zero. They span 0.02 eV, or 29% of the largest."}, "structure": {"about": "The lowest form at the boundary, relaxed in r²SCAN, in Å, from the guest outwards. The boundary is normal to z.", "cell": [[10.363, 5.295, 0.0], [0.0, 10.59, 0.0], [0.0, 0.0, 30.297]], "atoms": "Y 0.00 0.00 0.00; O -1.06 0.00 -1.89; O 1.65 0.93 -1.07; O 0.70 -1.85 -1.11; O -1.56 -1.37 0.92; O -1.55 1.39 0.97; O 1.14 -1.39 1.46; O 1.20 1.39 1.47; Hf -0.40 -1.75 -2.80; Hf 2.21 2.62 -0.01; Hf -2.57 -0.03 2.28; Hf 2.61 -0.03 2.25; Hf 2.18 -2.68 0.00; Hf -0.39 2.63 2.27; Hf -0.40 -2.67 2.26; O -1.05 0.89 3.34; O -1.92 -2.64 -1.75; O -1.91 2.66 -1.74; O 0.68 3.52 -1.04; O -3.63 0.89 -1.05; O 1.17 -0.38 -3.68; Hf -2.56 0.91 -2.81; Hf 2.64 0.92 -2.79; Hf -2.99 2.62 0.01; Hf -2.99 -2.68 0.01; O 3.69 -1.32 0.86; O 3.75 1.33 0.85; O -1.88 -1.73 3.37; O 1.55 0.02 4.03; O -1.45 -3.98 0.86; O -1.49 3.99 0.86; O 1.09 3.99 1.40; O 1.12 -3.99 1.40; O 1.08 2.27 -3.67; O -4.09 1.32 1.40; Hf -0.40 3.55 -2.79; O 4.18 0.03 -1.77; O -4.11 -1.32 1.42; O 3.28 -2.63 -1.76; O -1.52 -0.52 -4.28; O 3.29 2.71 -1.77; O 1.58 -4.44 -1.04; O 0.68 -2.64 4.03; O 0.67 2.67 4.04; O 1.09 -3.04 -3.69; O -1.44 2.14 -4.19; O -4.49 -1.75 -1.05; O 3.30 -1.74 3.34; Hf 0.04 0.83 -5.05; Hf 0.04 0.91 5.06; Hf -5.15 -0.02 0.00; O -1.89 3.56 3.33; Hf 0.04 5.26 0.00; O 4.12 0.91 3.32; O -3.65 0.01 4.03; O -1.43 -3.17 -4.19; O -4.02 -0.37 -3.68; O 3.69 3.98 0.86; O -1.06 -4.39 3.33; O 3.68 -0.52 -4.20; O -1.03 -5.28 -1.76; Hf 2.19 -1.74 5.05; Hf -2.55 -4.39 -2.79; Hf 2.20 -1.80 -5.05; Hf 4.78 -1.74 -2.79; O -3.63 -4.41 -1.05; O -4.04 -3.97 1.41; O 3.28 3.55 3.32; Hf 4.78 2.62 2.26; Hf 4.78 -2.67 2.26; O -4.11 2.28 -3.68; O 3.76 2.14 -4.21; O -1.44 -0.37 5.94; Hf -2.99 -1.74 5.06; Hf -2.98 -1.80 -5.06; O 0.70 -0.91 -6.11; O 1.16 4.91 -3.67; O -4.10 -3.03 -3.67; Hf 2.61 5.27 2.26; Hf -2.55 -5.32 2.26; O 3.75 -3.16 -4.20; Hf 2.20 3.49 -5.05; O 1.55 1.74 -6.10; O -1.52 2.27 5.94; Hf 2.19 3.56 5.05; O 1.08 -0.52 6.46; O -4.50 -2.63 4.02; O -4.49 2.66 4.01; Hf 4.80 3.57 -2.80; Hf 0.04 -4.38 5.05; Hf 0.05 -4.45 -5.05; Hf -2.98 3.50 -5.05; O 1.54 5.31 4.02; O -1.52 -3.02 5.94; Hf -2.99 3.56 5.05; O 1.15 2.13 6.47; O -1.02 0.86 -6.82; O 4.17 5.33 -1.77; O 3.75 -0.37 5.94; O 1.55 -3.56 -6.11; Hf -5.15 0.85 -5.06; Hf -5.15 0.92 5.06; O 1.15 -3.17 6.46; Hf 2.63 6.20 -2.79; O -3.63 1.74 -6.10; O -1.91 -1.79 -6.82; O -1.50 -5.82 -4.19; O 3.66 2.27 5.93; O 3.67 4.78 -4.20; Hf -5.15 -5.32 0.00; Hf -0.40 -1.80 7.32; O 0.69 4.38 -6.10; O -3.64 -5.28 4.01; O 3.66 -3.02 5.94; O 3.71 6.62 0.87; O -4.50 -0.91 -6.11; O -4.11 -0.51 6.46; O 3.28 -1.79 -6.81; Hf -2.56 0.85 7.31; Hf 2.63 0.85 7.31; O -4.01 -5.67 -3.67; O -1.91 3.51 -6.81; Hf -0.39 -0.90 -7.84; O -4.08 -6.62 1.41; O -4.03 2.13 6.45; O -3.63 -3.56 -6.11; O 4.15 0.86 -6.81; O 1.08 4.78 6.46; Hf -0.40 3.49 7.31; O 4.11 6.21 3.33; O -1.03 -4.44 -6.81; O -4.03 -3.17 6.46; O 3.27 3.51 -6.81; O -1.44 -5.67 5.93; Hf -2.55 1.75 -7.84; O -4.50 -7.05 -1.05; Hf -5.15 -4.38 5.05; Hf 2.63 1.75 -7.83; Hf -5.14 -4.45 -5.05; O 3.74 4.92 5.93; O -1.05 1.74 8.36; O -1.91 -0.91 8.37; O 1.16 0.46 -8.72; Hf 4.78 -1.80 7.31; Hf -2.56 -4.45 7.31; Hf -2.55 -3.55 -7.84; Hf -0.39 4.40 -7.84; Hf 2.63 -3.54 -7.84; O 3.28 -0.91 8.37; O 1.08 -2.18 -8.72; O -1.05 -3.56 8.37; Hf 4.79 -0.90 -7.84; O 1.55 0.86 9.07; O 0.68 -1.79 9.07; O 1.08 3.11 -8.72; O -1.51 0.32 -9.24; Hf 4.78 3.49 7.31; O 4.13 1.74 8.36; O -4.10 -5.81 6.45; O -4.02 0.46 -8.72; O -1.43 -2.33 -9.24; O 0.68 3.51 9.07; O -4.49 -6.20 -6.11; O -3.63 0.86 9.07; O -1.43 2.97 -9.24; O -4.11 -2.19 -8.72; Hf 2.62 6.14 7.31; O 3.67 0.32 -9.24; O 3.27 4.39 8.36; O 4.15 6.16 -6.81; O -4.10 3.11 -8.72; Hf 4.79 4.40 -7.84; O 1.55 -4.44 9.07; Hf 0.04 1.68 -10.10; O 3.75 -2.32 -9.24; Hf 0.04 1.75 10.10; O -4.50 -1.79 9.07; Hf 2.19 -0.90 10.10; Hf 2.20 -0.96 -10.10; O 3.75 2.97 -9.24; O 1.16 5.76 -8.72; Hf -2.98 -0.96 -10.10; Hf -2.99 -0.90 10.10; O -1.91 -6.20 8.36; O -1.51 -4.97 -9.24; Hf 0.04 -3.54 10.10; Hf 0.04 -3.61 -10.10; O -3.63 -4.44 9.07; O -4.02 -4.83 -8.72; O -1.44 0.46 10.97; O 0.69 -0.07 -11.15; Hf 2.20 4.33 -10.10; Hf 2.19 4.40 10.10; O -1.52 -2.18 10.97; O 3.67 5.62 -9.24; Hf -5.14 1.68 -10.10; Hf -5.15 1.75 10.10; O -1.52 3.11 10.97; O 1.54 2.58 -11.15; O 1.08 0.32 11.50; O 1.54 -2.71 -11.15; O 3.75 0.46 10.97; O 4.14 7.04 8.36; O 3.67 -2.18 10.97; O 1.15 -2.32 11.50; Hf -5.14 -3.54 10.10; Hf -5.14 -3.61 -10.10; O 1.15 2.97 11.49; O 3.67 3.11 10.97; O -1.05 1.69 -11.84; O -3.64 2.58 -11.15; O -4.49 -0.07 -11.15; O -1.89 -0.95 -11.84; O -3.64 -2.71 -11.15; O -1.44 -4.83 10.97; O -4.11 0.32 11.50; Hf -2.99 -6.19 10.10; Hf -2.98 -6.26 -10.10; O 3.29 -0.95 -11.84; O 0.69 5.23 -11.15; O -4.50 -7.08 9.07; O -4.03 -2.32 11.49; Hf -0.40 -0.96 12.36; O -1.05 -3.60 -11.84; O -4.03 2.97 11.49; O 4.13 1.69 -11.84; Hf -2.55 1.69 12.36; Hf 2.63 1.69 12.36; O 1.08 5.62 11.49; Hf -0.39 -0.02 -12.89; O 3.75 5.76 10.97; O 3.29 4.34 -11.84; Hf -0.40 4.33 12.36; Hf -2.55 -3.61 12.36; Hf 2.63 -3.61 12.36; O -4.49 -5.36 -11.15; O -4.10 -4.97 11.49; Hf 4.79 -0.96 12.36; Hf -2.56 2.62 -12.89; Hf -2.56 -2.67 -12.89; Hf 2.63 2.62 -12.89; Hf 2.63 -2.67 -12.89; O -1.89 -6.25 -11.84; O -1.90 -0.06 13.41; O -1.05 2.58 13.41; O -1.05 -2.71 13.41; Hf 4.79 -0.02 -12.89; O 3.28 -0.06 13.41; O 1.13 1.27 -13.75; O 1.10 -1.38 -13.75; Hf 4.79 4.33 12.36; Hf -0.39 -5.32 -12.89; O 0.70 -0.96 14.09; O 4.13 2.58 13.41; O 1.53 1.69 14.09; O 4.13 -2.71 13.41; O 1.10 3.92 -13.75; O 4.13 6.99 -11.84; O 1.13 -4.02 -13.75; O -4.05 1.27 -13.75; O -4.08 -1.38 -13.75; O -1.46 1.27 -14.29; O -1.49 -1.38 -14.29; O -1.90 -5.36 13.41; O 1.53 -3.60 14.09; O -3.65 1.69 14.09; Hf 4.79 5.27 -12.89; O 3.28 5.23 13.41; O 0.70 4.34 14.09; O -4.48 -0.96 14.09; O 3.72 1.27 -14.29; O 3.69 -1.38 -14.29; O -4.05 -4.02 -13.75; O -1.49 3.92 -14.29; O -1.46 -4.02 -14.29; O -3.65 -3.60 14.09; O 3.69 3.92 -14.29; Hf 2.20 -0.02 15.15; Hf 0.03 2.62 15.15; Hf 0.03 -2.67 15.15; Hf -2.98 -0.02 15.15; O -4.08 -6.67 -13.75; O -4.48 -6.25 14.09; O 3.72 6.57 -14.29; Hf 2.20 5.27 15.15; Hf -5.15 2.62 15.15; Hf -5.15 -2.67 15.15; Hf -2.98 -5.32 15.15"}, "run_times": ["relaxations with the learned potential PET-MAD, which propose the guest's sites, 2 runs (240 to 288 atoms): 152 to 321 s each on 16 vCPUs (AMD EPYC, Intel Xeon).", "r²SCAN relaxation, 12 runs (240 to 288 atoms): 178 to 691 s each on 16 vCPUs (AMD EPYC, AMD EPYC 9755, Intel Xeon).", "drawing starts for a learned potential, 2 runs (240 to 288 atoms): 2 to 3 s each on 4 vCPUs (AMD EPYC, Intel Xeon).", "relaxations with a learned potential, and not DFT, 2 runs (240 to 288 atoms): 2 to 3 s each on one shared H100.", "r²SCAN single point, with a search for lower electronic states, in the DFT code (240 atoms): 31 s on one H200.", "r²SCAN single point, with a search for lower electronic states, in the DFT code (240 atoms): 1,049 s on 16 vCPUs (Intel Xeon 6975P-C).", "r²SCAN relaxation, 4 runs (288 atoms): 17 to 21 s each on one H100.", "r²SCAN single point, with a search for lower electronic states, in the DFT code (288 atoms): 868 s on 32 vCPUs (Intel Xeon).", "r²SCAN single point, with a search for lower electronic states, in the DFT code, 6 runs (288 atoms): 38 to 45 s each on one H100.", "r²SCAN band edges of the perfect crystal (12 atoms): 5 s on 16 vCPUs (AMD EPYC).", "HSE06 stresses of the perfect crystal, for its lattice, in the DFT code (12 atoms): 42 s on 16 vCPUs (AMD EPYC).", "HSE06 single point, with a search for lower electronic states, in the DFT code, 3 runs (288 atoms): 119 to 126 s each on one H100.", "HSE06 band edges of the perfect crystal (12 atoms): 14 s on 16 vCPUs (AMD EPYC).", "r²SCAN electronic permittivity of the perfect crystal (12 atoms): 29 s on 16 vCPUs (AMD EPYC).", "DD-PBE0 stresses of the perfect crystal, for its lattice, in the DFT code (12 atoms): 34 s on 16 vCPUs (AMD EPYC).", "DD-PBE0 single point, with a search for lower electronic states, in the DFT code, 3 runs (288 atoms): 141 to 146 s each on one H100.", "DD-PBE0 band edges of the perfect crystal (12 atoms): 16 s on 16 vCPUs (AMD EPYC).", "PBEsol stresses of the perfect crystal, for its lattice, in the DFT code (12 atoms): 10 s on 16 vCPUs (AMD EPYC).", "PBEsol single point, with a search for lower electronic states, in the DFT code, 3 runs (288 atoms): 22 to 24 s each on one H100.", "PBEsol band edges of the perfect crystal (12 atoms): 4 s on 16 vCPUs (AMD EPYC)."]}